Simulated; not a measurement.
{"material": "amorphous Al₃₉Si₃₆Sr₂₅ oxide", "family": "silicate, aluminate and oxynitride glasses", "design": {"Al": 39, "Mg": 0, "Sr": 25, "La": 0, "Y": 0, "Sc": 0, "Ta": 0, "Ti": 0, "nitrogen": 0}, "nominal_atomic_percent": {"Al": 15.26, "Si": 14.09, "Sr": 9.79, "O": 60.86}, "method": "One small cell of this glass, which a learned potential quenched from the melt. r²SCAN in the DFT code relaxed the atoms without spin, in a cell whose volume the potential had set, and HSE06 was run on the result. A gap lies between a cell's highest filled and lowest empty levels at Γ, so tail and defect states count. The formation energy is from the elements' crystals and O₂ and N₂ molecules, with no correction. The quench is many orders of magnitude faster than any real melt's, and the glass has no hydrogen or pores, so a deposited film may be denser or lighter. This composition may crystallise or unmix when it is really melted.", "check_against_measurements": "None of these values has been checked against measurements.", "atoms_in_the_cell": {"Al": 12, "O": 48, "Si": 11, "Sr": 8}, "shows_crystalline_order": false, "formation_energy_ev_per_atom": -3.137, "r2scan_gap_ev": 4.394, "hse06_gap_ev": 5.47, "relaxation": {"converged": true, "steps": 7, "energy_change_ev": -0.082, "largest_force_left_ev_per_angstrom": 0.059}, "structure_from_the_learned_potential": {"cubic_cell_side_angstrom": 10.403, "positions_angstrom": {"Al": [[2.827, 0.676, 5.561], [0.016, 6.466, 1.014], [9.948, 1.731, 8.858], [4.324, 2.251, 10.196], [2.712, 7.726, 2.012], [7.141, 6.356, 8.154], [10.197, 3.787, 6.442], [7.478, 3.21, 7.645], [3.86, 8.133, 4.773], [1.828, 7.42, 9.32], [4.385, 3.056, 7.064], [6.963, 0.658, 9.402]], "O": [[7.571, 9.709, 0.099], [3.886, 2.117, 5.498], [1.635, 10.072, 2.099], [8.759, 3.661, 1.71], [0.357, 8.494, 6.965], [1.547, 7.359, 0.679], [9.139, 7.591, 0.58], [8.567, 6.865, 7.348], [5.771, 5.343, 2.42], [3.841, 8.993, 1.472], [0.923, 3.006, 2.375], [2.441, 7.932, 3.734], [3.27, 6.531, 8.724], [8.173, 1.826, 8.646], [7.757, 6.324, 3.737], [2.218, 9.033, 8.836], [3.711, 2.676, 8.618], [4.312, 3.83, 0.775], [0.323, 2.824, 7.78], [6.03, 2.606, 6.949], [3.373, 0.94, 0.394], [8.501, 3.58, 6.312], [3.862, 3.72, 3.397], [3.889, 1.013, 2.934], [6.028, 1.859, 10.284], [3.245, 5.983, 2.154], [7.24, 4.652, 8.58], [3.335, 7.062, 6.06], [5.328, 7.519, 4.01], [9.609, 1.325, 3.565], [0.349, 3.455, 4.812], [6.024, 2.129, 3.967], [6.068, 10.23, 8.189], [10.386, 0.049, 8.807], [10.003, 7.03, 5.19], [0.361, 4.808, 0.469], [5.564, 6.675, 7.426], [1.691, 1.25, 4.377], [6.831, 7.232, 9.675], [0.421, 6.708, 8.678], [1.728, 0.237, 6.792], [10.296, 2.199, 0.107], [3.978, 9.789, 5.323], [0.495, 5.371, 6.693], [3.764, 4.676, 6.852], [6.716, 7.758, 1.754], [9.134, 8.623, 3.271], [10.27, 6.264, 2.761]], "Si": [[4.446, 2.239, 3.854], [3.145, 0.096, 1.75], [6.351, 6.816, 3.013], [10.163, 6.871, 7.081], [7.611, 8.082, 0.408], [1.062, 9.678, 7.882], [4.036, 6.235, 7.258], [9.244, 7.101, 3.752], [4.228, 4.726, 2.137], [10.252, 3.424, 1.187], [0.542, 2.193, 3.774]], "Sr": [[1.846, 4.338, 8.859], [6.862, 4.1, 0.405], [7.982, 3.456, 3.974], [4.705, 8.777, 9.428], [0.54, 9.451, 4.538], [9.806, 10.255, 1.344], [1.76, 5.577, 4.474], [6.183, 0.368, 5.903]]}}, "structure_relaxed_by_dft": {"cubic_cell_side_angstrom": 10.403, "positions_angstrom": {"Al": [[2.839, 0.678, 5.562], [0.014, 6.462, 0.962], [9.963, 1.731, 8.864], [4.341, 2.235, 10.205], [2.732, 7.678, 2.012], [7.125, 6.358, 8.145], [10.211, 3.794, 6.46], [7.484, 3.227, 7.656], [3.855, 8.127, 4.753], [1.851, 7.408, 9.318], [4.407, 3.042, 7.079], [6.98, 0.66, 9.361]], "O": [[7.585, 9.725, 0.084], [3.915, 2.099, 5.511], [1.584, 10.149, 2.112], [8.768, 3.649, 1.768], [0.374, 8.462, 6.972], [1.573, 7.339, 0.674], [9.101, 7.548, 0.544], [8.572, 6.843, 7.354], [5.781, 5.341, 2.402], [3.796, 8.998, 1.486], [0.911, 2.968, 2.389], [2.429, 7.929, 3.72], [3.291, 6.538, 8.697], [8.19, 1.835, 8.637], [7.761, 6.35, 3.694], [2.203, 9.031, 8.848], [3.714, 2.66, 8.63], [4.339, 3.798, 0.795], [0.355, 2.827, 7.792], [6.052, 2.6, 6.95], [3.395, 0.917, 0.393], [8.515, 3.598, 6.329], [3.9, 3.718, 3.414], [3.862, 1.022, 2.951], [6.042, 1.844, 10.257], [3.252, 5.945, 2.146], [7.225, 4.66, 8.609], [3.33, 7.046, 6.038], [5.316, 7.52, 3.969], [9.586, 1.338, 3.636], [0.342, 3.483, 4.816], [6.039, 2.118, 3.958], [6.082, 10.229, 8.158], [10.365, 0.045, 8.764], [9.999, 7.013, 5.155], [0.362, 4.781, 0.472], [5.585, 6.646, 7.342], [1.677, 1.266, 4.416], [6.788, 7.302, 9.614], [0.416, 6.699, 8.733], [1.743, 0.221, 6.796], [10.267, 2.189, 0.128], [3.984, 9.774, 5.328], [0.518, 5.383, 6.725], [3.766, 4.659, 6.874], [6.697, 7.767, 1.705], [9.113, 8.66, 3.278], [10.27, 6.3, 2.721]], "Si": [[4.466, 2.228, 3.858], [3.104, 0.104, 1.758], [6.355, 6.829, 2.976], [10.165, 6.86, 7.121], [7.599, 8.094, 0.359], [1.059, 9.665, 7.882], [4.046, 6.224, 7.23], [9.248, 7.125, 3.719], [4.249, 4.702, 2.14], [10.249, 3.413, 1.211], [0.526, 2.202, 3.806]], "Sr": [[1.857, 4.333, 8.882], [6.896, 4.058, 0.43], [7.955, 3.527, 4.009], [4.663, 8.888, 9.422], [0.526, 9.444, 4.572], [9.726, 10.311, 1.455], [1.708, 5.596, 4.467], [6.23, 0.341, 5.88]]}}, "run_times": ["a learned potential's quench at 7 K/ps in LAMMPS, 4 melts to a run, 4 runs (396 to 401 atoms): 3,255 to 3,828 s each on 4 vCPUs (AMD EPYC).", "a learned potential's quench of 6 small cells in LAMMPS (79 atoms): 223 s on 4 vCPUs (AMD EPYC).", "r²SCAN relaxation, 6 runs (77 to 79 atoms): 26 to 61 s each on 16 vCPUs (AMD EPYC, Intel Xeon).", "r²SCAN single point, 6 runs (77 to 79 atoms): 9 to 26 s each on 16 vCPUs (Intel Xeon).", "HSE06 single point, 6 runs (77 to 79 atoms): 13 to 35 s each on 16 vCPUs (AMD EPYC, Intel Xeon)."]}